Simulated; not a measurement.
{"what": "One Ar atom of 50 eV hits α-cristobalite SiO₂(101) with 4.9 single silanols per nm², after adding 2.5 HF per nm², along the normal, as an ion from a plasma would", "aimed_at": "a point 0.1 Å from the highest Si atom", "series": "Other records change one of the energy, the projectile, the angle, the aim and the surface.", "method": "Born–Oppenheimer dynamics on r²SCAN forces from plane-wave PAW DFT in VASP, at a cutoff of 400 eV, with the PAW files O_GW_new, Si_GW, H_GW, F_GW_new and Ar_GW, the Γ point, Gaussian smearing of 0.08 eV and no dipole correction. Our script moved the atoms by velocity Verlet, with a varying time step. The slab was relaxed in r²SCAN, to forces of 0.03 eV/Å, and starts at rest, with no thermal or zero-point motion. The Ar arrives as a neutral atom with 50 eV far from the surface, and stands for an ion that has been neutralised on its way in. The atoms at the slab's back are on weak springs, with friction and a mass of at least 16 daltons, so that they take up the shock as a deep solid would. Atoms over 5.1 Å to the side of the first contact have a weaker friction, which takes up what would have spread sideways, unless the projectile has touched them or they're off their sites. Spin-polarised states are tried as atoms come loose. They're also tried every 70 steps while a bond is broken. If a trial's state is lower, and the atom or group that gains the moment is loose, that gets the difference back as motion, having been pulled back by too high a state. Otherwise the difference is lost. Whatever comes clear of the slab is taken out of the cell, and its energy is corrected for the rest of its way by calculating it and the slab apart. The run ends 60 fs after the last atom had 1 eV or was on its way out, or at a limit of time or steps. It goes on for up to 510 fs after the hardest collision while a halogen, or a projectile heavier than He, is driven in and most of the energy is potential, since it may then rebound. If a bond has changed, an atom other than H is over 2 Å from its place, or the slab has gained or lost an atom, it's then relaxed with its back held, which is a sudden quench. In the energy's account and the table of steps, what can't get away counts as it was when taken out.", "surface": "The slab was cut from the bulk crystal, with two sheets of tetrahedra. Its lowest layers are held at the bulk's places, and their cut bonds are capped with H. Its top was annealed with the learned potential PET-MAD-S 1.6, and r²SCAN+rVV10 then chose among several forms. The modified layer is the lowest of 8,199 structures that a search on learned potentials tried, of which r²SCAN+rVV10 in our DFT code relaxed and ranked the best. It needn't be the form that a plasma leaves. The cell is Si₃₂O₆₄F₄H₂₀, over 163 Å², and 9.3 Å thick. Here only 40 atoms count as its back, and the rest are free. Before the impact, as judged by distance, 4 of the cell's 4 F atoms are already bonded to the host (as 4 SiF), and these molecules or ions lie loose on it: 4 H₂O.", "known_errors": "This is one trajectory, and no yield or mean. The first collision changes smoothly with the aim and the energy, but what leaves and what damage stays can change wholly with a shift of a few tenths of an Å, as a real surface's vibrations would bring. The surface is undamaged, where one under a plasma is soon disordered. The electrons stay in their ground state, so an ion's neutralisation energy and any heating of the electrons are left out. Along the part of its path that lies no more than 1 Å outside the slab, Lindhard and Scharff's formula puts the projectile's loss to them at 1.9 eV (4% of its energy), which is only a rough guide for so slow an atom, and ignores the slab's gap, which should lessen it. The usual cells' sizes and frictions were tested with the learned potential NEP89 and a ZBL repulsion, on 780 impacts of Ar at 25 to 75 eV on 13 surfaces, against cells of about 800 to 1,500 atoms, which for the amorphous ones were wider but no deeper. The projectile's fate was the same in 97%, and the energy that it kept differed by a mean 0.4% of the impact's. Where either cell lost an atom off its top, both lost as many in about 70%. The counts of broken bonds differed by 28% of their mean. This sort of impact hasn't been checked against measurements.", "doubts": ["Some of these results are doubtful; see the notes after them."], "depths": "Depths count down from the host's top, which is the highest atom of its own elements in the slab at rest, outside any loose molecule, and are negative above that. Bonds are judged by distance.", "first_atoms_near_the_line_of_flight_in_r²SCAN": [{"atom": "F", "depth_Å": -0.36, "off_the_line_by_Å": 0.65, "bonded_to": "1 Si", "its_shortest_bond_Å": 1.59, "Bader_charge_e": -0.84}, {"atom": "Si", "depth_Å": 1.11, "off_the_line_by_Å": 0.1, "bonded_to": "3 O and 1 F", "its_shortest_bond_Å": 1.59, "Bader_charge_e": 3.24}, {"atom": "O", "depth_Å": 1.06, "off_the_line_by_Å": 1.51, "bonded_to": "2 Si", "its_shortest_bond_Å": 1.61, "Bader_charge_e": -1.6}, {"atom": "O", "depth_Å": 1.5, "off_the_line_by_Å": 1.63, "bonded_to": "2 Si", "its_shortest_bond_Å": 1.61, "Bader_charge_e": -1.61}], "outcome_in_r²SCAN": "The Ar is reflected, and keeps 3.00 eV (6.0% of its energy). Knocked clear, but too slow to get away: H₂O (loose before the impact). Once relaxed, atoms of the slab that have moved by over 1 Å: 1 Si, 1 F and 6 H (the deepest began 1.1 Å beneath the host's top), of which 3 took a like atom's place (3 with no change of bonds, as when a group turns). The furthest move is 5.85 Å. Bonds between its remaining atoms that are broken: 1 Si–F. New ones: 1 Si–O and 1 Si–F (1.69 to 1.90 Å).", "the_trajectory_in_r²SCAN": {"fs": 566, "steps": 400, "the_projectile's_greatest_depth_Å": 0.12, "its_closest_approaches_Å": {"F": 1.42, "H": 2.24, "O": 1.78, "Si": 1.84}, "what_came_clear": [{"what": "Ar", "through": "the top", "clear_after_fs": 186, "kinetic_energy_far_away_eV": 3.0, "degrees_from_the_normal": 41, "turned_by_degrees": 139, "cost_of_the_rest_of_its_way_when_taken_out_eV": 0.02}, {"what": "H₂O (loose before the impact)", "through": "the top", "clear_after_fs": 302, "from_depths_Å": [-1.2, -1.3, -0.8], "lacks_along_the_normal_to_get_away_eV": 0.11, "kinetic_energy_sideways_eV": 0.08, "cost_of_the_rest_of_its_way_when_taken_out_eV": 0.12, "kinetic_energy_of_spinning_and_vibrating_then_eV": 0.02}], "greatest_kinetic_energy_of_one_of_the_slab's_atoms_eV": {"Si": {"in_the_trajectory": 3.59, "from_a_head-on_collision_of_two_free_atoms": 48.48}, "O": {"in_the_trajectory": 6.36, "from_a_head-on_collision_of_two_free_atoms": 40.84}, "H": {"in_the_trajectory": 0.38, "from_a_head-on_collision_of_two_free_atoms": 4.8}, "F": {"in_the_trajectory": 23.74, "from_a_head-on_collision_of_two_free_atoms": 43.68}}, "where_the_energy_is_at_the_end_eV": {"the_motion_of_all_that_left": 3.11, "the_motion_of_all_that_stayed": 4.08, "potential_energy": 9.09, "taken_up_by_friction": 34.93, "lost_by_the_total's_error": -1.2}, "some_steps": {"columns": ["fs", "the projectile's depth, Å", "its kinetic energy, eV", "its nearest atom, Å", "the slab's kinetic energy, eV", "the potential energy, eV"], "rows": [[0.8, -3.53, 50.01, "F 3.24", 0.0, -0.01], [5.0, -2.88, 49.85, "F 2.60", 0.0, 0.13], [9.2, -2.24, 48.12, "F 1.99", 0.04, 1.8], [13.4, -1.62, 37.8, "F 1.51", 1.75, 10.41], [16.1, -1.28, 27.06, "F 1.42", 7.97, 14.98], [19.2, -0.98, 19.82, "F 1.60", 19.22, 10.89], [26.1, -0.44, 13.98, "Si 1.88", 25.65, 10.31], [35.7, 0.01, 4.87, "O 1.82", 28.97, 16.11], [63.4, -0.01, 4.89, "O 2.90", 19.22, 24.94], [105.4, -0.67, 3.77, "H 2.41", 17.38, 24.23], [153.4, -1.92, 2.97, "O 2.76", 16.08, 20.79], [186.4, -2.87, 3.02, "O 3.74", 12.79, 19.7], [226.9, null, null, null, 12.67, 15.98], [550.6, null, null, null, 3.75, 9.75]]}}, "the_hardest_collision": {"about": "The step with the greatest force on the projectile, before anything had left. Its potential energy counts from the slab at rest and the projectile far away, and is a single point in each method on r²SCAN's structures.", "fs": 16.1, "depth_Å": -1.28, "nearest_atom": "F", "distance_Å": 1.42, "r²SCAN_force_eV_per_Å": 43.7, "the_projectile's_kinetic_energy_eV": 27.06, "potential_energy_eV": {"r²SCAN": 14.98, "r²SCAN+rVV10": 14.87, "PBEsol": 14.37, "RPBE": 15.31}, "the_methods'_spread": "0.94 eV, which is 2% of the impact's energy"}, "afterwards": {"about": "The slab was relaxed in r²SCAN to forces of 0.07 eV/Å, which can leave a few tenths of an eV of strain. The lasting energy is that of this slab, and of each atom or group that was taken out, relaxed and at rest, over the untouched slab's and the free projectile's. The other methods' are single points on r²SCAN's structures.", "lasting_energy_eV (negative is downhill)": {"r²SCAN+rVV10": 5.08, "PBEsol": 4.81, "RPBE": 4.84}, "methods_on_its_sign": "they agree", "starting_places_with_no_like_atom_within_1_Å": "1 Si, 1 O, 1 F and 5 H", "the_furthest_moves_of_over_1_Å": ["F from -0.24 -0.61 0.36 to -0.11 -4.99 -3.51", "H from 1.14 -5.67 0.84 to 0.91 -7.29 1.32", "H from 2.54 -5.25 1.31 to 1.10 -5.88 0.69", "H from -6.31 0.67 0.84 to -6.26 -0.49 2.03", "H from 4.22 4.27 1.31 to 2.71 3.89 0.81", "H from 2.82 3.85 0.84 to 2.58 2.56 1.60", "H from -4.91 1.10 1.30 to -6.33 0.75 1.09", "Si from -0.09 -0.03 -1.11 to 0.28 0.77 -2.17"]}, "starting_structure": {"about": "36 atoms at and beneath the first contact, relaxed in r²SCAN. All places are in Cartesian Å, with x and y from the aim, and z from the host's top. The line of flight crosses x = y = 0 at z = -1.11.", "cell": [[-2.052, 12.692, 0.0], [-12.857, 0.0, 0.0], [0.0, 0.0, 23.3]], "r²SCAN_gap_on_these_k-points_eV": 6.48, "atoms": ["H -1.19 -2.07 1.31", "O -1.74 -2.86 1.19", "H -2.58 -2.50 0.84", "H 2.82 3.85 0.84", "H -0.82 -3.96 0.43", "H -4.55 -0.79 0.43", "H 4.58 2.38 0.43", "F -0.24 -0.61 0.36", "F -3.97 2.57 0.36", "F 3.49 -3.78 0.36", "O -3.90 -1.44 0.00", "O -0.17 -4.61 0.00", "O 1.50 4.91 0.00", "O 1.18 0.95 -1.06", "O -2.55 4.12 -1.06", "Si -0.09 -0.03 -1.11", "Si 3.63 -3.21 -1.11", "Si -3.82 3.14 -1.11", "O -1.44 0.76 -1.50", "O 2.29 -2.41 -1.50", "Si -4.01 -1.83 -1.56", "Si 1.40 4.51 -1.56", "O 2.35 3.22 -1.76", "O -3.05 -3.13 -1.76", "O 3.62 0.95 -2.04", "O -0.11 4.12 -2.04", "Si 2.17 1.66 -2.12", "O 0.08 -1.25 -2.16", "O -3.65 1.93 -2.16", "O -3.45 -0.67 -2.55", "O 0.28 -3.84 -2.55", "Si 1.08 -2.45 -2.58", "Si -2.65 0.72 -2.58", "O 1.51 1.47 -3.59", "O -2.10 0.97 -4.08", "O 1.62 -2.20 -4.08"]}, "notes_on_the_results": {"doubts": ["The total energy rose by up to 1.20 eV (2% of the impact's energy).", "The run reached its limit of steps at 566 fs, while an atom was still fast or loose or might rebound, so more might yet have happened.", "The H₂O that was too slow to get away was taken out all the same, so the slab afterwards lacks it."]}, "run_times": ["r²SCAN relaxation in VASP (120 atoms): 1,213 s on 32 vCPUs (AMD EPYC).", "single points of a free atom or molecule in VASP, in several spin states (r²SCAN), 2 runs (1 to 3 atoms): 32 to 63 s each on 16 vCPUs (AMD EPYC).", "a leg of a r²SCAN trajectory in VASP, 3 runs (121 atoms): 4,302 to 7,264 s each on 32 vCPUs (AMD EPYC, Intel Xeon).", "single points in VASP (r²SCAN, r²SCAN+rVV10, PBEsol, RPBE), 3 runs (117 to 121 atoms): 221 to 276 s each on 32 vCPUs (AMD EPYC, Intel Xeon).", "single points of a free atom or molecule in VASP, in several spin states (r²SCAN, r²SCAN+rVV10, PBEsol, RPBE), 2 runs (1 to 3 atoms): 54 to 74 s each on 16 vCPUs (AMD EPYC, Intel Xeon).", "r²SCAN relaxation in VASP, after an impact, 2 runs (117 atoms): 529 to 3,843 s each on 32 vCPUs (Intel Xeon).", "r²SCAN relaxation in VASP, after an impact (3 atoms): 88 s on 4 vCPUs (Intel Xeon).", "r²SCAN single point in VASP, with Bader's charges by critic2 (120 atoms): 173 s on 32 vCPUs (AMD EPYC)."]}